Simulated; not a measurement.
{"film": "amorphous In–Ga–Zn oxide (In:Ga:Zn = 5:1:3)", "defect": "an oxygen vacancy", "series": "Oxygen vacancies in amorphous In–Ga–Zn oxide (In:Ga:Zn = 5:1:3), from site to site", "method": "Plane-wave PAW DFT in our DFT code, at the one k-point (¼, ¼, ¼) and at the film's own fixed lattice. r²SCAN found the structures, with the middle of a smooth cutoff at 330 eV in the searches and then at 540 eV. HSE06, DD-PBE0 and HISS are single points at those structures, at 510 eV. DD-PBE0 has 1/ε∞ = 0.255 of exact exchange, by the film's calculated ε∞, and HISS is a double range-separated hybrid. An even number of electrons was relaxed without spin, and then tested for a lower magnetic state in r²SCAN, but in the hybrids only at saddles with a narrow gap. \"HSE06, relaxed\" is no single point, but has each structure converged again in HSE06. At each charge DFT relaxed starting structures about the site, and for a full shell that stayed there a learned potential proposed more. The lowest form at the site was taken, which needn't be the lowest in the cell. Where hops were searched, it then settled, step by step, into any lower minimum that it reaches with its electrons kept, either over less than 0.2 eV or, if that minimum is no hop away, by a way no higher than its lowest hop. Values are for the settled form unless they say otherwise. A vacancy lies at that O site of the perfect film which is left over when all O are matched to those by the least movement, so it can move while trapped electrons stay on some of the same metals. An ionised one often settles at another site, and its main level then includes that move. Annealing, which wasn't done, would let an ionised one find lower sites and the glass close up further about it, and so raise its levels. A hop moves an O or H by over 1.5 Å to another site, or changes what an H is bonded to. It keeps any trapped electrons at every minimum and saddle on its way, and in r²SCAN has a barrier back of at least 0.15 eV. Its barrier is r²SCAN's highest saddle over the start, with no zero-point energy or correction for images. Where it has several, those within 0.1 eV of that one were tested too, and some lower ones, as where its prefactor is large. Its rate adds the waiting time over any of them that lengthens the wait by a quarter or more in some method. An untested one may still be the slowest. A rate is along that one way, and counts no time in any minimum but the start. A hop's end may fall further. A single hop may be undone, so these aren't the activation energies of diffusion. Climbing-image nudged elastic bands (NEBs) ran towards the likeliest neighbouring minima. A saddle was sought at each hump, and any that converged was relaxed down both sides, until saddles, or NEBs with no hump, joined the two ends, or a few rounds had run. The lowest hops found are given, with each sort of end in turn. Rates are from harmonic transition-state theory with quantum modes and no thermal expansion, times Skodje and Truhlar's tunnelling factor for a parabolic barrier. A prefactor is one saddle's rate divided by exp(−barrier/kT), so it includes the zero-point energy, which the barrier leaves out. Every method's rate has r²SCAN's prefactor, in which any other mode within 15 cm⁻¹ of zero counts as 15. The modes are the whole cell's, at the lower cutoff. Structures and charges are r²SCAN's. In, Ga and Zn count as bonded to O within 2.65, 2.35 and 2.5 Å, and to H within 2.45, 2.2 and 2.25. A bond to O is broken or made if it passes that by 0.15 Å on both sides. Coordinates are in Å from the O, the vacant site, the H or the middle of two H.", "film's_making": "The film is modelled by 6 cubic, periodic and stoichiometric cells of 168 atoms, with no surface and no hydrogen of their own. A learned potential cooled each from a melt, at 10 K/ps from 1,900 to 700 K, at no pressure. 2 more of this film's cells were dropped for beginning to crystallise. r²SCAN relaxed the cells to zero pressure, though a cube keeps a shear stress of about 1 GPa, and aged them: it put a vacancy (neutral, and +2) or a proton at each O, or a hydride beside each metal atom, relaxed, undid that and relaxed again, and kept any form that was over 0.04 eV lower with no O–O or metal–metal bond. A wider search can still find lower ones. A sputtered or ALD film isn't made so, and its structure may differ.", "known_errors": "At 34 sites r²SCAN's search was repeated with twice the effort and another seed. Of their 50 lowest barriers, 37 stayed within 0.05 eV. The rest moved by a median of 24%, and three several-fold, mostly as the defect began in another form. At the full cutoff and with opposite finite differences, 12 hops' r²SCAN prefactors moved by 0.08 of a decade (root mean square; 20%), but the harmonic approximation itself wasn't tested. Converged again in cells eight times as large, in r²SCAN at the lower cutoff, 61 barriers moved by 0.10 eV (root mean square; 12% of their mean), and most where the defect rearranges the film widely. Nine more had saddles whose filled level lay over r²SCAN's conduction edge or within 0.3 eV of it, and at least four of those ionised. Even with their electrons kept at the defect, the nine fell by 25% on average (17% in HSE06 at those structures), and two by over 75%. At the same structures, 31 r²SCAN barriers differed in VASP by 0.05 eV (root mean square; 6%). Against the RPA at the same structures, 36 barriers of defects with H were on average 12% lower in r²SCAN, and 7 to 8% in HSE06 and DD-PBE0, while HISS's scattered by 12%. For 24 of bare vacancies, the root mean square difference was 5% in HSE06 and DD-PBE0, 10% in r²SCAN and 14% in HISS. ", "lab_check": "We found no measured barrier or rate that is known to be this defect's, so these values are unchecked. Models of films' anneals and transistors' drift that were built on like calculations have missed their tests against measurements.", "cell": {"atoms": "In40 Ga8 Zn24 O96", "side_Å": 12.97, "film's_density_g/cm³": 6.31}, "site": "cell 5, site 82 (In4), an O that was chosen at random, apart from its cell's others", "charges": [{"charge": "+2", "start": {"vacant_O_site_in_the_perfect_film,_which_isn't_the_chosen_one": {"its_metals_(and_how_many_O_each_has)": "Zn at 2.01 Å (4 O), Zn at 2.02 Å (4 O), In at 2.22 Å (5 O), In at 2.23 Å (6 O)", "Bader_charge_e": -1.29, "electron's_potential_energy_over_the_mean_at_O_eV": 0.14}}, "search": "20 relaxations at neighbouring places, 44 NEBs and 47 saddles", "hops": [{"hop": "the vacancy moves", "saddles_on_the_way": 3, "film's_change": {"furthest_move": "O by 2.18 Å", "move_over_0.5_Å": "4 O, 2 In and 2 Zn", "bonds_broken": "4 In–O and 3 Zn–O", "bonds_made": "5 In–O and 4 Zn–O"}, "saddle": {"its_unstable_mode_moves_most": "O", "moving_O's_metals": "In at 2.08 Å (4 O), In at 2.15 Å (6 O), In at 2.37 Å (6 O), Zn at 2.46 Å (4 O)", "atoms_within_3.5_Å_of_the_moving_O_xyz": "O 0.00 0.00 0.00; In -0.96 1.23 -1.37; In -0.28 -0.88 1.94; In 2.30 0.25 0.53; Zn 0.65 -2.21 -0.87; O 2.07 -1.00 -1.32; O 1.79 -1.19 1.88; O -2.59 1.09 0.73; O -0.34 1.09 2.85; O 2.39 1.72 -0.86; O -0.03 -3.03 0.75; O -0.10 0.70 -3.14; O -2.27 -1.56 2.06; In 1.95 0.78 -2.74", "imaginary_wavenumber_cm⁻¹": 73}, "end": {"metals_about_the_emptied_site": "In4"}, "end_over_the_start_eV": {"r²SCAN": -0.09, "HSE06": -0.03, "DD-PBE0": -0.03, "HISS": 0.04, "HSE06, relaxed": -0.04}, "barrier_eV": {"r²SCAN": 0.32, "HSE06": 0.39, "DD-PBE0": 0.4, "HISS": 0.52, "HSE06, relaxed": 0.39}, "barrier's_range_across_methods": {"eV": 0.2, "percent_of_their_mean": 50}, "zero-point_change_eV": -0.06, "other_saddles_that_slow_it": [{"over_r²SCAN's_highest_eV": {"r²SCAN": -0.07, "HSE06": -0.12, "DD-PBE0": -0.12, "HISS": -0.2}, "imaginary_wavenumber_cm⁻¹": 22, "zero-point_change_eV": -0.03, "prefactor_THz": {"100 °C": 2.9, "250 °C": 2.7, "400 °C": 2.6}}, {"over_r²SCAN's_highest_eV": {"r²SCAN": -0.08, "HSE06": -0.14, "DD-PBE0": -0.15, "HISS": -0.24}, "imaginary_wavenumber_cm⁻¹": 50, "zero-point_change_eV": -0.03, "prefactor_THz": {"100 °C": 13.0, "250 °C": 12.0, "400 °C": 12.0}}], "rates": {"100 °C": {"prefactor_THz": 34.0, "log10_of_the_rate_per_second": {"r²SCAN": 8.8, "HSE06": 8.2, "DD-PBE0": 8.1, "HISS": 6.5, "HSE06, relaxed": 8.2}, "range_in_decades": 2.4}, "250 °C": {"prefactor_THz": 27.0, "log10_of_the_rate_per_second": {"r²SCAN": 9.8, "HSE06": 9.4, "DD-PBE0": 9.4, "HISS": 8.3, "HSE06, relaxed": 9.4}, "range_in_decades": 1.5}, "400 °C": {"prefactor_THz": 25.0, "log10_of_the_rate_per_second": {"r²SCAN": 10.4, "HSE06": 10.1, "DD-PBE0": 10.1, "HISS": 9.3, "HSE06, relaxed": 10.1}, "range_in_decades": 1.0}}, "notes": ["Its rates count the other saddles given too, while the barrier and the prefactor beside them are those of r²SCAN's highest alone. A height over it is from single points at both saddles, as the search left them, with spin tested only at a narrow gap. Relaxed HSE06 takes HSE06's."]}, {"hop": "the vacancy moves", "saddles_on_the_way": 2, "film's_change": {"furthest_move": "O by 2.61 Å", "move_over_0.5_Å": "3 O, 2 In and 2 Zn", "bonds_broken": "6 In–O and 2 Zn–O", "bonds_made": "7 In–O and 3 Zn–O"}, "saddle": {"its_unstable_mode_moves_most": "O", "moving_O's_metals": "Zn at 1.88 Å (4 O), In at 2.19 Å (5 O)", "atoms_within_3.5_Å_of_the_moving_O_xyz": "O 0.00 0.00 0.00; Zn 0.38 -1.83 0.16; In -1.11 1.81 -0.54; O -0.46 2.16 1.41; In -0.92 0.35 2.49; In 2.10 0.79 1.58; In 1.56 1.47 -1.91; O 0.99 -0.49 2.73; O 2.06 2.13 0.05; O -0.54 1.71 -2.53; O 2.64 -1.46 0.78; O 0.45 -3.00 -1.48; O -1.69 -1.16 -2.75; O -0.28 -3.16 1.42", "imaginary_wavenumber_cm⁻¹": 158}, "end": {"metals_about_the_emptied_site": "In3Zn"}, "end_over_the_start_eV": {"r²SCAN": 0.64, "HSE06": 0.6, "DD-PBE0": 0.6, "HISS": 0.57, "HSE06, relaxed": 0.61}, "barrier_eV": {"r²SCAN": 1.35, "HSE06": 1.45, "DD-PBE0": 1.46, "HISS": 1.59, "HSE06, relaxed": 1.48}, "barrier's_range_across_methods": {"eV": 0.25, "percent_of_their_mean": 17}, "zero-point_change_eV": -0.05, "rates": {"100 °C": {"prefactor_THz": 9.0, "log10_of_the_rate_per_second": {"r²SCAN": -5.2, "HSE06": -6.7, "DD-PBE0": -6.7, "HISS": -8.5, "HSE06, relaxed": -7.0}, "range_in_decades": 3.3}, "250 °C": {"prefactor_THz": 7.8, "log10_of_the_rate_per_second": {"r²SCAN": -0.1, "HSE06": -1.1, "DD-PBE0": -1.2, "HISS": -2.4, "HSE06, relaxed": -1.4}, "range_in_decades": 2.4}, "400 °C": {"prefactor_THz": 7.4, "log10_of_the_rate_per_second": {"r²SCAN": 2.8, "HSE06": 2.0, "DD-PBE0": 1.9, "HISS": 0.9, "HSE06, relaxed": 1.8}, "range_in_decades": 1.8}}}, {"hop": "the vacancy moves", "saddles_on_the_way": 3, "film's_change": {"furthest_move": "O by 2.83 Å", "move_over_0.5_Å": "5 O, 2 In and 2 Zn", "bonds_broken": "7 In–O and 4 Zn–O", "bonds_made": "7 In–O and 3 Zn–O"}, "saddle": {"its_unstable_mode_moves_most": "O", "moving_O's_metals": "In at 2.09 Å (5 O), In at 2.11 Å (5 O), In at 2.35 Å (6 O)", "atoms_within_3.5_Å_of_the_moving_O_xyz": "O 0.00 0.00 0.00; In -1.49 1.26 -0.76; In 0.09 -2.08 0.31; In 1.06 1.89 0.90; O 2.05 1.58 -0.93; In -0.70 -0.07 2.66; In 1.44 0.13 -2.38; O -2.11 1.11 1.45; O 2.31 -1.77 0.14; O -0.49 1.13 -2.67; O -0.21 2.94 -0.61; O 0.37 -1.91 2.34; O 1.04 1.05 2.93; O -1.97 -2.69 0.33", "imaginary_wavenumber_cm⁻¹": 118}, "end": {"metals_about_the_emptied_site": "In4"}, "end_over_the_start_eV": {"r²SCAN": 0.82, "HSE06": 0.89, "DD-PBE0": 0.9, "HISS": 1.05, "HSE06, relaxed": 0.92}, "barrier_eV": {"r²SCAN": 1.39, "HSE06": 1.48, "DD-PBE0": 1.49, "HISS": 1.65, "HSE06, relaxed": 1.51}, "barrier's_range_across_methods": {"eV": 0.27, "percent_of_their_mean": 18}, "zero-point_change_eV": -0.04, "other_saddles_that_slow_it": [{"over_r²SCAN's_highest_eV": {"r²SCAN": -0.1, "HSE06": -0.13, "DD-PBE0": -0.13, "HISS": -0.17}, "imaginary_wavenumber_cm⁻¹": 101, "zero-point_change_eV": -0.02, "prefactor_THz": {"100 °C": 1.6, "250 °C": 1.4, "400 °C": 1.4}}], "rates": {"100 °C": {"prefactor_THz": 16.0, "log10_of_the_rate_per_second": {"r²SCAN": -5.7, "HSE06": -6.9, "DD-PBE0": -7.0, "HISS": -9.2, "HSE06, relaxed": -7.2}, "range_in_decades": 3.5}, "250 °C": {"prefactor_THz": 14.0, "log10_of_the_rate_per_second": {"r²SCAN": -0.5, "HSE06": -1.3, "DD-PBE0": -1.4, "HISS": -2.9, "HSE06, relaxed": -1.6}, "range_in_decades": 2.4}, "400 °C": {"prefactor_THz": 14.0, "log10_of_the_rate_per_second": {"r²SCAN": 2.3, "HSE06": 1.7, "DD-PBE0": 1.7, "HISS": 0.6, "HSE06, relaxed": 1.5}, "range_in_decades": 1.8}}, "notes": ["Its rates count the other saddle given too, while the barrier and the prefactor beside them are those of r²SCAN's highest alone. A height over it is from single points at both saddles, as the search left them, with spin tested only at a narrow gap. Relaxed HSE06 takes HSE06's."]}]}, {"charge": "0", "start": {"vacant_O_site_in_the_perfect_film": {"its_metals_(and_how_many_O_each_has)": "In at 2.11 Å (6 O), In at 2.16 Å (6 O), In at 2.17 Å (6 O), In at 2.21 Å (5 O)", "Bader_charge_e": -1.28, "electron's_potential_energy_over_the_mean_at_O_eV": -0.35}, "trapped_electrons": {"of_the_highest_filled_level": "In with 5 O has 12% (and gains 0.41 e), In with 4 O has 12% (and gains 0.43 e), In with 5 O has 10% (and gains 0.37 e)", "closest_of_those_metals": "In–In at 2.96 Å, against 3.23 in the perfect film"}}, "search": "13 relaxations at neighbouring places, 12 NEBs and 15 saddles", "ionising": "It can give electrons to the conduction band. In r²SCAN the lowest such way found has its top 0.77 eV over the start. That is only an upper bound, and has no rate, since the band lies well over its true edge at this k-point. That way is lower than any hop that was found at this charge, so in r²SCAN it would probably ionise first.", "hops": [{"hop": "the vacancy moves", "saddles_on_the_way": 1, "film's_change": {"furthest_move": "O by 3.20 Å", "move_over_0.5_Å": "3 O, 1 In and 1 Zn", "bonds_broken": "5 In–O and 1 Zn–O", "bonds_made": "5 In–O and 2 Zn–O"}, "saddle": {"its_unstable_mode_moves_most": "O", "moving_O's_metals": "In at 2.05 Å (5 O), In at 2.12 Å (5 O)", "atoms_within_3.5_Å_of_the_moving_O_xyz": "O 0.00 0.00 0.00; In 1.81 -0.55 0.79; In 0.14 2.10 -0.19; O 1.54 1.63 1.38; In -1.32 -1.33 2.17; O -0.52 -2.35 -1.70; O -1.49 0.62 -2.49; O 1.64 -2.48 -0.10; Ga -1.81 -1.16 -2.21; O -1.90 2.47 -0.38; Zn -2.36 1.68 1.34; O 1.16 2.34 -2.04; In 1.55 -2.13 -2.16; In -0.48 -3.36 0.27", "imaginary_wavenumber_cm⁻¹": 141}, "end": {"trapped_electrons": {"of_the_highest_filled_level": "In with 3 O has 28% (and gains 0.84 e), In with 6 O has 8% (and gains 0.23 e)", "closest_of_those_metals": "In–In at 2.94 Å, against 3.31 in the perfect film"}, "metals_about_the_emptied_site": "In3"}, "end_over_the_start_eV": {"r²SCAN": -0.59, "HSE06": -0.76, "DD-PBE0": -0.77, "HISS": -0.98}, "barrier_eV": {"r²SCAN": 2.0, "HSE06": 2.04, "DD-PBE0": 2.07, "HISS": 2.22}, "barrier's_range_across_methods": {"eV": 0.22, "percent_of_their_mean": 11}, "zero-point_change_eV": 0.0, "rates": {"100 °C": {"prefactor_THz": 22.0, "log10_of_the_rate_per_second": {"HSE06": -14.2, "DD-PBE0": -14.6, "HISS": -16.7}, "range_in_decades": 2.5}, "250 °C": {"prefactor_THz": 23.0, "log10_of_the_rate_per_second": {"HSE06": -6.3, "DD-PBE0": -6.6, "HISS": -8.1}, "range_in_decades": 1.8}, "400 °C": {"prefactor_THz": 24.0, "log10_of_the_rate_per_second": {"HSE06": -1.9, "DD-PBE0": -2.1, "HISS": -3.3}, "range_in_decades": 1.4}}, "notes": ["At the saddle, in r²SCAN, the highest filled level lies over the conduction edge or within 0.3 eV of it, so in a larger cell the band may take its electrons.", "At the saddle, relaxing in HSE06 led to another structure, with a move of 0.7 Å, so that has no value.", "At the end, relaxing in HSE06 led to another structure, with a move of 0.9 Å, so that has no value."]}]}], "note_on_the_runs": "A run of rough relaxations has up to four, with the time of all and the steps of the longest.", "run_times": ["rough r²SCAN relaxations of a search, in our DFT code, 10 runs (167 atoms): 161 to 479 s each on 8 vCPUs (AMD EPYC).", "rough r²SCAN bands, with their saddles and descents, in our DFT code, 56 runs (167 atoms): 145 to 1,963 s each on 8 vCPUs (AMD EPYC, Intel Xeon).", "r²SCAN saddle search and single point, in our DFT code, 5 runs (167 atoms): 275 to 310 s each on 8 vCPUs (AMD EPYC).", "single points in HSE06, DD-PBE0, HISS, with the search for lower states, in our DFT code, 8 runs (167 atoms): 37 to 90 s each on one H200.", "HSE06 saddle search and single point, in our DFT code, 4 runs (167 atoms): 34 to 68 s each on one H200.", "r²SCAN relaxation and single point, in our DFT code, 4 runs (167 atoms): 245 to 291 s each on 8 vCPUs (AMD EPYC, Intel Xeon).", "HSE06 relaxation and single point, in our DFT code, 4 runs (167 atoms): 22 to 33 s each on one H200.", "the whole cell's rough r²SCAN force constants, by finite differences, in our DFT code, 6 runs (167 atoms): 158 to 203 s each on one H200.", "the whole cell's rough r²SCAN force constants, by finite differences, in our DFT code, 3 runs (167 atoms): 176 to 250 s each on one H100.", "single points in r²SCAN, HSE06, DD-PBE0, HISS, with the search for lower states, in our DFT code, 5 runs (167 atoms): 40 to 48 s each on one H100."]}